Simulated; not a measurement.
{"series": "Adsorption of aniline on hydroxylated Al₂O₃, beyond DFT", "what_changes": "its form and face", "about": "These values are gathered from the members' own records, and the series may have further members that aren't given here. A pair of members is compared in the methods that have both. The methods disagree on it if two put it in opposite orders, each by more than any stated margin, and it's otherwise too close to tell if one is within that margin. Signs are counted likewise. A percentage is null where the mean size is within the margin. Agreement between methods doesn't show that they're right.", "quantities": [{"quantity": "adsorption energy, in eV", "methods_and_checks": ["Plane-wave PAW DFT, with one adsorbate in a periodic slab's cell. A learned potential proposed the poses, r²SCAN+rVV10 relaxed the best, and the other functionals took its lowest structure, which they relaxed again on metals and left as it was elsewhere, so another form may be lower in them. Each value is for the lowest structure found in which the adsorbate stays whole, counted from the clean slab and the free adsorbate, and is negative for binding. A member that reacted in every start, or in effect in its lowest structure, is missing. Reactions weren't searched for and no barrier was calculated, so a member with no remark on a lower product may be only metastable too. Members can also differ in their cell, as each one's coverage shows, and unlike surfaces in their slab's thickness and in how fully they're ended. The methods beyond DFT are single points on r²SCAN+rVV10's structures. The RPA takes the whole slab and PBEsol's orbitals, and rSE adds renormalised single excitations. A CCSD(T)-corrected value is RPA+rSE's on the slab, or failing that r²SCAN+rVV10's, plus CCSD(T)'s difference from it on a capped cluster."], "members": [{"member": "hydroxylated α-Al₂O₃(0001), with 15.3 bridging OH per nm²", "note": "0.7 per nm²; hydrogen-bonded; in r²SCAN+rVV10 its class is unchecked against measurements; in RPA+rSE its class is unchecked against measurements", "RPA+rSE": -0.64, "RPA": -0.49, "r²SCAN+rVV10": -0.74, "rev-vdW-DF2": -0.65, "RPBE-D3": -0.74, "HSE06-D3": -0.82, "ωB97M-V": -0.78}, {"member": "amorphous Al₂O₃ with 7.2 OH per nm²", "note": "0.9 per nm²; N bonded to the surface's Al at 2.11 Å; counted from a metastable form of the clean slab; in r²SCAN+rVV10 its class is unchecked against measurements; in RPA+rSE its class is unchecked against measurements", "RPA+rSE": -1.42, "RPA": -1.26, "r²SCAN+rVV10": -1.44, "rev-vdW-DF2": -1.32, "RPBE-D3": -1.39, "HSE06-D3": -1.51, "ωB97M-V": -1.54}], "agreement": {"margin": 0.05, "all methods": {"on_each_member's_sign": {"agree": 2, "disagree": 0}, "on_each_pair's_order": {"agree": 1, "disagree": 0}}, "RPA against RPA+rSE": {"on_each_member's_sign": {"agree": 2, "disagree": 0}, "on_each_pair's_order": {"agree": 1, "disagree": 0}, "mean_difference": 0.155, "mean_absolute_difference_as_percent_of_the_mean_size": 15.0, "mean_absolute_difference_in_changes_between_members_as_percent_of_their_mean_size": 1.3}, "r²SCAN+rVV10 against RPA+rSE": {"on_each_member's_sign": {"agree": 2, "disagree": 0}, "on_each_pair's_order": {"agree": 1, "disagree": 0}, "mean_difference": -0.06, "mean_absolute_difference_as_percent_of_the_mean_size": 5.8, "mean_absolute_difference_in_changes_between_members_as_percent_of_their_mean_size": 10.3}, "rev-vdW-DF2 against RPA+rSE": {"on_each_member's_sign": {"agree": 2, "disagree": 0}, "on_each_pair's_order": {"agree": 1, "disagree": 0}, "mean_difference": 0.045, "mean_absolute_difference_as_percent_of_the_mean_size": 5.3, "mean_absolute_difference_in_changes_between_members_as_percent_of_their_mean_size": 14.1}, "RPBE-D3 against RPA+rSE": {"on_each_member's_sign": {"agree": 2, "disagree": 0}, "on_each_pair's_order": {"agree": 1, "disagree": 0}, "mean_difference": -0.035, "mean_absolute_difference_as_percent_of_the_mean_size": 6.3, "mean_absolute_difference_in_changes_between_members_as_percent_of_their_mean_size": 16.7}, "HSE06-D3 against RPA+rSE": {"on_each_member's_sign": {"agree": 2, "disagree": 0}, "on_each_pair's_order": {"agree": 1, "disagree": 0}, "mean_difference": -0.135, "mean_absolute_difference_as_percent_of_the_mean_size": 13.1, "mean_absolute_difference_in_changes_between_members_as_percent_of_their_mean_size": 11.5}, "ωB97M-V against RPA+rSE": {"on_each_member's_sign": {"agree": 2, "disagree": 0}, "on_each_pair's_order": {"agree": 1, "disagree": 0}, "mean_difference": -0.13, "mean_absolute_difference_as_percent_of_the_mean_size": 12.6, "mean_absolute_difference_in_changes_between_members_as_percent_of_their_mean_size": 2.6}}}]}